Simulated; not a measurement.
{"material": "Pm-3m YAg(110) on P-3m1 HfS₂(0001)", "family": "metals on semiconductors and insulators", "design": {"substrate": "HfS2", "film": "YAg", "fit": 1}, "method": "One abrupt interface between two stoichiometric slabs in vacuum, at 0 K, with the film strained to the substrate. Indices are on the axes of each space group's standard setting. Each crystal was relaxed beforehand in r²SCAN+rVV10 in VASP. The learned potential PET-MAD ranked its faces and endings, and with D3 chose the arrangement, and but for magnetic metals and some other magnets set the film's thinning and inner displacements and each slab's far face, which DFT holds as they are. r²SCAN+rVV10 in our DFT code (PAW, 480 eV, dipole correction) relaxed up to 6 Å on each side of the interface, and the same atoms of each slab alone, for up to three pairs of endings. The values are those of the pair with the highest work of separation less the cost of its two cuts, which is the potential's less what the bare slabs gain in DFT. Band edges are those of the unstrained bulk crystals in HSE06, plus any spin–orbit shift from r²SCAN in VASP, lined up by the atoms' potentials in each slab's middle, and followed to the interface along any field there.", "check_against_measurements": {"summary": "The barriers were compared with published measurements on 249 pairs, whatever face was measured and with a pair's two barriers related by its measured gap, and were 0.45 eV off for electrons and 0.53 for holes (root mean square), with the largest misses on wide gaps. Their differences between two substrates under one metal beat predicting none, though for electrons only narrowly without the gaps of over 5 eV, but those between two metals on one substrate didn't: they were 0.44 eV off against 0.38, though 70% of those measured at 0.2 eV or more had the right sign. The works were compared with those of 62 pairs, mostly from liquid drops on ceramics or glass and then raised by 28% (the median by which the solid metals' calculated surface energies exceed their liquids' measured surface tensions), and were 0.76 J/m² too high on average, most of all on nitrides, SiC and diamond, and their differences were worse than predicting none (1.04 against 0.54 J/m²). The dipole is unchecked. Where two metals' barriers were calculated to differ by 0.65 eV or more, the measured difference was typically a third of that, so a ranking of metals is the calculation's, and may not hold in real contacts. The 25 electron barriers that were calculated at 0.6 eV or less, with 1.5 eV or more for holes, were 0.5 eV too low on average. About a fifth of the library was added after this comparison: most of its magnets, ordered alloys and semimetals, every crystal of over 24 atoms, and those with Pr, Nd or a noble gas. Eleven electron barriers with those metals, seven of them Cr's, were then 0.77 eV off, or 0.43 without Cr on BN, which was 2.2 eV too low. Three more were stopped unfinished.", "properties": {"electron barrier": {"bar": "missed, with an error in a change of substrate of 0.63 eV, against a bar of 0.40 and 1.31 for predicting no change", "least_change_taken_as_resolved": "0.65 eV"}, "hole barrier": {"bar": "missed, with an error in a change of substrate of 0.80 eV, against a bar of 0.40 and 1.71 for predicting no change", "least_change_taken_as_resolved": "0.8 eV"}}, "failed": {"a barrier's change between two metals on one substrate": "an error of 0.44 eV, against a bar of 0.40 and 0.38 for predicting no change", "work of separation": "an error in a change of 1.04 J/m², against a bar of 0.45 and 0.54 for predicting no change"}}, "known_limit": "Against measurements of liquid metals on crystals with a gap, this method's works of separation did worse than predicting no change. They are those of ideal, clean faces, and can be many times the measured ones, above all on diamond, SiC and nitrides.", "warnings": ["Nothing tests how far the two crystals would react in time, or whether this interface could be grown. Other faces, endings or oxygen contents can give very different values."], "caution": "Some of these results are doubtful; see the notes after them.", "substrate": {"formula": "HfS2", "space_group": "P-3m1", "lattice_lengths_A": [3.63, 3.63, 5.885], "face": "(0001)", "cells_in_the_ending": 1, "outer_planes_before_relaxing": "S, Hf at 1.4 Å, S at 2.9 Å", "on_the_relaxed_bare_face": "each element's outermost atom lies at a depth of 0.0 Å for S and 1.4 Å for Hf", "hse06_gap_eV": 1.85, "r2scan_rvv10_gap_without_spin_orbit_coupling_eV": 1.33, "spin_orbit_coupling_included": true, "bare_ionisation_energy_eV": 6.81, "bare_electron_affinity_eV": 4.96}, "film": {"formula": "YAg", "space_group": "Pm-3m", "lattice_lengths_A": [3.61, 3.61, 3.61], "face": "(110)", "cells_in_the_ending": 1, "outer_planes_before_relaxing": "YAg, YAg at 2.6 Å", "on_the_relaxed_bare_face": "each element's outermost atom lies at a depth of 0.0 Å for Y and 0.2 Å for Ag", "note": "The lattice lengths are the unstrained crystal's, and the bare levels the strained film's.", "bare_work_function_eV": 3.37}, "fit": "6 cells of YAg(110) on 10 of HfS₂(0001), with [1-11] along [1-100], in 114.1 Å² and 180 atoms; the film is strained by +2.6% and +0.5% in the plane and −1.3% along its normal", "values": {"electron_barrier_eV": 0.21, "hole_barrier_eV": 1.63, "work_of_separation_J_per_m2": 1.55, "shortest_distance_across_A": 2.63, "interface_dipole_eV": -1.8}, "standard_errors": {"electron_barrier_eV": 0.2, "hole_barrier_eV": 0.2, "interface_dipole_eV": 0.2}, "definitions": {"electron_barrier_eV": "The substrate's conduction edge less the Fermi level.", "hole_barrier_eV": "The Fermi level less the substrate's valence edge.", "work_of_separation_J_per_m2": "The energy to part the interface into two relaxed slabs, with the film still strained.", "shortest_distance_across_A": "The shortest distance between an atom of the substrate and one of the film.", "interface_dipole_eV": "How far joining raises the film's levels against the substrate's, from where a common vacuum level puts them.", "standard_errors": "Rough allowances for tied endings, a field in a slab, charge in r²SCAN's bands or a semimetal's gap on the k-mesh. They aren't statistical, and leave out the method's own error."}, "search": ["the learned potential PET-MAD, with D3's dispersion, relaxed 32 placings, and has a work of separation of 1.60 J/m² for this one", "HfS₂ ends, before relaxing and in one cell of its face, in S, Hf at 1.4 Å, S at 2.9 Å", "YAg ends, before relaxing and in one cell of its face, in YAg, YAg at 2.6 Å"], "other_endings": [], "bonding": "shortest distance across 2.63 Å (Y–S, the film's atom first); contacts within 1.17 times their covalent radii and 0.7 Å of both atoms' shortest: Y–S 14.0 per nm² at 2.63–3.13 Å, Ag–S 3.5 per nm² at 2.65–2.87 Å", "structure": {"cell_A": [[0.0, 6.287, 0.0], [-18.149, 0.0, 0.0], [0.0, 0.0, 46.08]], "symbols": "S Hf S S Hf S S Hf S S Hf S S Hf S S Hf S S Hf S S Hf S S Hf S S Hf S S Hf S S Hf S S Hf S S Hf S S Hf S S Hf S S Hf S S Hf S S Hf S S Hf S S Hf S S Hf S S Hf S S Hf S S Hf S S Hf S S Hf S S Hf S S Hf S S Hf S S Hf S S Hf S S Hf S S Hf S S Hf S S Hf S S Hf S S Hf S S Hf S S Hf S Y Ag Y Ag Y Ag Y Ag Y Ag Y Ag Y Ag Y Ag Y Ag Y Ag Y Ag Y Ag Y Ag Y Ag Y Ag Y Ag Y Ag Y Ag Y Ag Y Ag Y Ag Y Ag Y Ag Y Ag Y Ag Y Ag Y Ag Y Ag Y Ag Y Ag", "substrate_atoms": 120, "positions_from_the_learned_potential_A": [[-12.71, 1.04, 6.6], [-14.52, 6.27, 8.04], [-14.52, 2.09, 9.47], [-12.7, 1.05, 12.48], [-14.52, -0.0, 13.92], [-14.52, 2.1, 15.36], [-12.7, 1.05, 18.37], [-14.52, -0.0, 19.8], [-14.52, 2.1, 21.24], [-12.7, 1.11, 24.37], [-14.48, 0.03, 25.78], [-14.63, 2.2, 27.23], [-14.52, 4.18, 6.6], [-16.34, 3.13, 8.04], [-16.34, 5.23, 9.47], [-14.52, 4.19, 12.48], [-16.33, 3.14, 13.92], [-16.33, 5.24, 15.36], [-14.52, 4.19, 18.37], [-16.33, 3.14, 19.8], [-16.33, 5.24, 21.24], [-14.47, 4.26, 24.32], [-16.34, 3.14, 25.6], [-16.49, 5.24, 27.21], [-9.08, 1.04, 6.6], [-10.89, 6.27, 8.04], [-10.89, 2.09, 9.47], [-9.07, 1.05, 12.48], [-10.89, -0.0, 13.92], [-10.89, 2.1, 15.36], [-9.07, 1.05, 18.37], [-10.89, -0.0, 19.8], [-10.89, 2.1, 21.24], [-9.12, 1.07, 24.25], [-10.88, 0.04, 25.76], [-10.86, 2.17, 27.29], [-10.89, 4.18, 6.6], [-12.71, 3.13, 8.04], [-12.71, 5.23, 9.47], [-10.89, 4.19, 12.48], [-12.7, 3.14, 13.92], [-12.7, 5.24, 15.36], [-10.89, 4.19, 18.37], [-12.7, 3.14, 19.8], [-12.7, 5.24, 21.24], [-10.9, 4.25, 24.32], [-12.67, 3.23, 25.77], [-12.65, 5.33, 27.37], [-5.45, 1.04, 6.6], [-7.27, 6.27, 8.04], [-7.26, 2.09, 9.47], [-5.44, 1.05, 12.48], [-7.26, -0.0, 13.92], [-7.26, 2.1, 15.36], [-5.44, 1.05, 18.37], [-7.26, -0.0, 19.8], [-7.26, 2.1, 21.24], [-5.48, 1.09, 24.1], [-7.23, 0.03, 25.55], [-7.16, 2.03, 27.13], [-7.26, 4.18, 6.6], [-9.08, 3.13, 8.04], [-9.08, 5.23, 9.47], [-7.26, 4.19, 12.48], [-9.07, 3.14, 13.92], [-9.07, 5.24, 15.36], [-7.26, 4.19, 18.37], [-9.07, 3.14, 19.8], [-9.07, 5.24, 21.24], [-7.31, 4.19, 24.19], [-9.09, 3.12, 25.67], [-8.92, 5.26, 27.19], [-1.82, 1.04, 6.6], [-3.64, 6.27, 8.04], [-3.63, 2.09, 9.47], [-1.81, 1.05, 12.48], [-3.63, 6.29, 13.92], [-3.63, 2.1, 15.36], [-1.81, 1.05, 18.37], [-3.63, 6.29, 19.8], [-3.63, 2.1, 21.24], [-1.79, 1.01, 24.06], [-3.67, 0.0, 25.43], [-3.54, 2.12, 26.94], [-3.63, 4.18, 6.6], [-5.45, 3.13, 8.04], [-5.45, 5.23, 9.47], [-3.63, 4.19, 12.48], [-5.44, 3.14, 13.92], [-5.44, 5.24, 15.36], [-3.63, 4.19, 18.37], [-5.44, 3.14, 19.8], [-5.44, 5.24, 21.24], [-3.64, 4.17, 24.08], [-5.46, 3.19, 25.54], [-5.35, 5.28, 27.12], [-16.34, 1.04, 6.6], [-0.01, 6.27, 8.04], [-0.0, 2.09, 9.47], [-16.33, 1.05, 12.48], [0.0, 0.0, 13.92], [-0.0, 2.1, 15.36], [-16.33, 1.05, 18.37], [0.0, 0.0, 19.8], [-0.0, 2.1, 21.24], [-16.23, 1.03, 24.23], [-18.13, 6.28, 25.5], [-0.03, 2.05, 27.11], [-0.0, 4.18, 6.6], [-1.82, 3.13, 8.04], [-1.82, 5.23, 9.47], [-0.0, 4.19, 12.48], [-1.81, 3.14, 13.92], [-1.81, 5.24, 15.36], [-0.0, 4.19, 18.37], [-1.81, 3.14, 19.8], [-1.81, 5.24, 21.24], [-18.08, 4.18, 24.09], [-1.76, 3.11, 25.41], [-1.88, 5.19, 26.93], [-1.2, 5.36, 39.48], [-1.2, 2.22, 39.3], [-17.83, 1.16, 36.95], [-2.71, 0.12, 37.06], [-1.2, 5.36, 34.46], [-1.2, 2.21, 34.46], [-17.75, 1.3, 31.97], [-2.52, 0.04, 31.57], [-0.63, 6.07, 29.06], [-1.27, 2.71, 29.68], [-4.22, 1.17, 39.48], [-4.22, 4.31, 39.3], [-2.71, 3.26, 36.95], [-5.74, 2.21, 37.06], [-4.22, 1.17, 34.46], [-4.22, 4.31, 34.46], [-2.77, 3.2, 32.04], [-5.89, 2.4, 31.59], [-4.39, 1.0, 29.18], [-3.97, 4.27, 29.7], [-10.27, 5.36, 39.48], [-10.27, 2.22, 39.3], [-8.76, 1.16, 36.95], [-11.79, 0.12, 37.06], [-10.27, 5.36, 34.46], [-10.27, 2.21, 34.46], [-8.8, 1.06, 32.11], [-11.94, 0.15, 31.79], [-10.44, 5.22, 29.36], [-9.97, 2.18, 29.78], [-7.25, 3.26, 39.48], [-7.25, 0.12, 39.3], [-5.73, 5.35, 36.95], [-8.76, 4.31, 37.06], [-7.25, 3.26, 34.46], [-7.25, 0.12, 34.46], [-5.69, 5.47, 31.95], [-8.63, 4.16, 31.7], [-7.03, 3.95, 28.96], [-7.41, 0.67, 29.69], [-13.3, 1.17, 39.48], [-13.3, 4.31, 39.3], [-11.78, 3.26, 36.95], [-14.81, 2.21, 37.06], [-13.3, 1.17, 34.46], [-13.3, 4.31, 34.46], [-11.74, 3.25, 32.02], [-14.61, 2.12, 31.64], [-12.92, 1.32, 29.05], [-13.43, 4.44, 29.82], [-16.32, 3.26, 39.48], [-16.32, 0.12, 39.3], [-14.81, 5.35, 36.95], [-17.84, 4.31, 37.06], [-16.32, 3.26, 34.46], [-16.32, 0.12, 34.46], [-14.86, 5.27, 32.12], [-17.98, 4.48, 31.65], [-16.37, 3.21, 29.17], [-15.86, 0.12, 29.76]], "relaxed_positions_A": [[-12.71, 1.04, 6.6], [-14.52, 6.27, 8.04], [-14.52, 2.09, 9.47], [-12.7, 1.05, 12.48], [-14.52, 0.0, 13.92], [-14.52, 2.1, 15.36], [-12.7, 1.05, 18.37], [-14.52, 0.0, 19.8], [-14.52, 2.1, 21.24], [-12.68, 1.1, 24.38], [-14.48, 0.04, 25.77], [-14.62, 2.19, 27.23], [-14.52, 4.18, 6.6], [-16.34, 3.13, 8.04], [-16.34, 5.23, 9.47], [-14.52, 4.19, 12.48], [-16.33, 3.14, 13.92], [-16.33, 5.24, 15.36], [-14.52, 4.19, 18.37], [-16.33, 3.14, 19.8], [-16.33, 5.24, 21.24], [-14.46, 4.25, 24.3], [-16.3, 3.15, 25.6], [-16.47, 5.25, 27.21], [-9.08, 1.04, 6.6], [-10.89, 6.27, 8.04], [-10.89, 2.09, 9.47], [-9.07, 1.05, 12.48], [-10.89, 0.0, 13.92], [-10.89, 2.1, 15.36], [-9.07, 1.05, 18.37], [-10.89, 0.0, 19.8], [-10.89, 2.1, 21.24], [-9.1, 1.06, 24.25], [-10.86, 0.02, 25.75], [-10.86, 2.14, 27.28], [-10.89, 4.18, 6.6], [-12.71, 3.13, 8.04], [-12.71, 5.23, 9.47], [-10.89, 4.19, 12.48], [-12.7, 3.14, 13.92], [-12.7, 5.24, 15.36], [-10.89, 4.19, 18.37], [-12.7, 3.14, 19.8], [-12.7, 5.24, 21.24], [-10.88, 4.23, 24.32], [-12.67, 3.22, 25.76], [-12.65, 5.31, 27.36], [-5.45, 1.04, 6.6], [-7.27, 6.27, 8.04], [-7.26, 2.09, 9.47], [-5.44, 1.05, 12.48], [-7.26, 0.0, 13.92], [-7.26, 2.1, 15.36], [-5.44, 1.05, 18.37], [-7.26, 0.0, 19.8], [-7.26, 2.1, 21.24], [-5.47, 1.1, 24.13], [-7.22, 0.04, 25.58], [-7.16, 2.02, 27.17], [-7.26, 4.18, 6.6], [-9.08, 3.13, 8.04], [-9.08, 5.23, 9.47], [-7.26, 4.19, 12.48], [-9.07, 3.14, 13.92], [-9.07, 5.24, 15.36], [-7.26, 4.19, 18.37], [-9.07, 3.14, 19.8], [-9.07, 5.24, 21.24], [-7.3, 4.19, 24.24], [-9.07, 3.11, 25.7], [-8.93, 5.25, 27.2], [-1.82, 1.04, 6.6], [-3.64, 6.27, 8.04], [-3.63, 2.09, 9.47], [-1.81, 1.05, 12.48], [-3.63, 6.29, 13.92], [-3.63, 2.1, 15.36], [-1.81, 1.05, 18.37], [-3.63, 6.29, 19.8], [-3.63, 2.1, 21.24], [-1.78, 1.0, 24.07], [-3.68, 0.0, 25.47], [-3.51, 2.14, 26.96], [-3.63, 4.18, 6.6], [-5.45, 3.13, 8.04], [-5.45, 5.23, 9.47], [-3.63, 4.19, 12.48], [-5.44, 3.14, 13.92], [-5.44, 5.24, 15.36], [-3.63, 4.19, 18.37], [-5.44, 3.14, 19.8], [-5.44, 5.24, 21.24], [-3.64, 4.17, 24.09], [-5.45, 3.2, 25.6], [-5.33, 5.29, 27.16], [-16.34, 1.04, 6.6], [-0.01, 6.27, 8.04], [-0.0, 2.09, 9.47], [-16.33, 1.05, 12.48], [0.0, 0.0, 13.92], [0.0, 2.1, 15.36], [-16.33, 1.05, 18.37], [0.0, 0.0, 19.8], [0.0, 2.1, 21.24], [-16.24, 1.04, 24.22], [-18.11, 6.29, 25.51], [-0.04, 2.07, 27.11], [-0.0, 4.18, 6.6], [-1.82, 3.13, 8.04], [-1.82, 5.23, 9.47], [0.0, 4.19, 12.48], [-1.81, 3.14, 13.92], [-1.81, 5.24, 15.36], [0.0, 4.19, 18.37], [-1.81, 3.14, 19.8], [-1.81, 5.24, 21.24], [-18.06, 4.19, 24.1], [-1.78, 3.12, 25.39], [-1.86, 5.18, 26.92], [-1.21, 5.35, 39.47], [-1.21, 2.21, 39.29], [-17.84, 1.15, 36.95], [-2.72, 0.11, 37.05], [-1.21, 5.35, 34.45], [-1.21, 2.21, 34.45], [-17.75, 1.31, 31.97], [-2.54, 0.04, 31.6], [-0.68, 6.04, 29.11], [-1.28, 2.7, 29.69], [-4.23, 1.16, 39.47], [-4.23, 4.3, 39.29], [-2.72, 3.25, 36.95], [-5.75, 2.2, 37.05], [-4.23, 1.16, 34.45], [-4.23, 4.3, 34.45], [-2.79, 3.18, 32.04], [-5.92, 2.42, 31.62], [-4.43, 1.03, 29.17], [-3.94, 4.31, 29.71], [-10.28, 5.35, 39.47], [-10.28, 2.21, 39.29], [-8.77, 1.15, 36.95], [-11.8, 0.11, 37.05], [-10.28, 5.35, 34.45], [-10.28, 2.21, 34.45], [-8.83, 1.04, 32.11], [-11.95, 0.14, 31.83], [-10.44, 5.21, 29.39], [-9.96, 2.19, 29.77], [-7.26, 3.26, 39.47], [-7.26, 0.11, 39.29], [-5.74, 5.34, 36.95], [-8.77, 4.3, 37.05], [-7.26, 3.25, 34.45], [-7.26, 0.11, 34.45], [-5.7, 5.48, 31.95], [-8.62, 4.14, 31.72], [-7.02, 3.98, 28.98], [-7.42, 0.69, 29.71], [-13.3, 1.16, 39.47], [-13.31, 4.3, 39.29], [-11.79, 3.25, 36.95], [-14.82, 2.2, 37.05], [-13.31, 1.16, 34.45], [-13.31, 4.3, 34.45], [-11.74, 3.25, 32.02], [-14.63, 2.11, 31.67], [-12.95, 1.32, 29.1], [-13.43, 4.45, 29.83], [-16.33, 3.26, 39.47], [-16.33, 0.11, 39.29], [-14.82, 5.34, 36.95], [-17.85, 4.3, 37.05], [-16.33, 3.25, 34.45], [-16.33, 0.11, 34.45], [-14.88, 5.26, 32.11], [-17.99, 4.47, 31.66], [-16.36, 3.21, 29.18], [-15.9, 0.12, 29.76]], "largest_force_eV_per_A": 0.042}, "notes_on_the_results": {"warnings": ["The Fermi level has reached r²SCAN's own conduction band, whose carriers hold it back, so the barriers are less sure. The edges are read just behind the relaxed atoms."]}, "run_times": ["structure search with the learned potential PET-MAD and D3 (180 atoms): 163 s on 16 vCPUs (Intel Xeon).", "r²SCAN+rVV10 potentials and edges of a bulk crystal in our DFT code (3 atoms): 5 s on 16 vCPUs (AMD EPYC).", "HSE06 band edges of a bulk crystal in our DFT code (3 atoms): 8 s on 16 vCPUs (AMD EPYC).", "r²SCAN+rVV10 relaxation of a slab in our DFT code, 2 runs (120 to 180 atoms): 72 to 885 s each on 16 vCPUs (AMD EPYC).", "r²SCAN+rVV10 single point of a slab in our DFT code (180 atoms): 346 s on 60 vCPUs (Intel Xeon).", "r²SCAN+rVV10 single point of a slab in our DFT code (120 atoms): 121 s on 16 vCPUs (AMD EPYC).", "r²SCAN+rVV10 relaxation of a slab in our DFT code (60 atoms): 322 s on 16 vCPUs (AMD EPYC).", "r²SCAN+rVV10 single point of a slab in our DFT code (60 atoms): 166 s on 16 vCPUs (AMD EPYC)."]}